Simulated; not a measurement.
{"series": "Adsorption of the radicals CH3, NH2, OH and F on bare hexagonal La₂O₃(0001)", "what_changes": "the element", "about": "These values are gathered from the members' own records, and the series may have further members that aren't given here. A pair of members is compared in the methods that have both. The methods disagree on it if two put it in opposite orders, each by more than any stated margin, and it's otherwise too close to tell if one is within that margin. Signs are counted likewise. A percentage is null where the mean size is within the margin. Agreement between methods doesn't show that they're right.", "quantities": [{"quantity": "adsorption energy, in eV", "methods_and_checks": ["Plane-wave PAW DFT, with one adsorbate in a periodic slab's cell. A learned potential proposed the poses, r²SCAN+rVV10 relaxed the best, and the other functionals took its lowest structure, which they relaxed again on metals and left as it was elsewhere, so another form may be lower in them. Each value is for the lowest structure found in which the adsorbate stays whole, counted from the clean slab and the free adsorbate, and is negative for binding. A member that reacted in every start, or in effect in its lowest structure, is missing. Reactions weren't searched for and no barrier was calculated, so a member with no remark on a lower product may be only metastable too. Members can also differ in their cell, as each one's coverage shows, and unlike surfaces in their slab's thickness and in how fully they're ended."], "members": [{"member": "NH2", "note": "0.8 per nm²; N bonded to the surface's La at 2.62 Å; its class is unchecked against measurements", "r²SCAN+rVV10": -0.67, "rev-vdW-DF2": -0.73, "RPBE-D3": -0.62, "HSE06-D3": -0.63, "ωB97M-V": -0.56}, {"member": "OH", "note": "0.8 per nm²; O bonded to the surface's La at 2.44 Å; its class is unchecked against measurements", "r²SCAN+rVV10": -1.57, "rev-vdW-DF2": -1.69, "RPBE-D3": -1.44, "HSE06-D3": -1.38, "ωB97M-V": -1.25}, {"member": "F", "note": "0.8 per nm²; F bonded to the surface's La at 2.39 Å; its class is unchecked against measurements", "r²SCAN+rVV10": -2.99, "rev-vdW-DF2": -3.12, "RPBE-D3": -2.78, "HSE06-D3": -2.68, "ωB97M-V": -2.56}], "agreement": {"margin": 0.05, "all methods": {"on_each_member's_sign": {"agree": 3, "disagree": 0}, "on_each_pair's_order": {"agree": 3, "disagree": 0}}, "rev-vdW-DF2 against r²SCAN+rVV10": {"on_each_member's_sign": {"agree": 3, "disagree": 0}, "on_each_pair's_order": {"agree": 3, "disagree": 0}, "mean_difference": -0.103, "mean_absolute_difference_as_percent_of_the_mean_size": 5.9, "mean_absolute_difference_in_changes_between_members_as_percent_of_their_mean_size": 3.0}, "RPBE-D3 against r²SCAN+rVV10": {"on_each_member's_sign": {"agree": 3, "disagree": 0}, "on_each_pair's_order": {"agree": 3, "disagree": 0}, "mean_difference": 0.13, "mean_absolute_difference_as_percent_of_the_mean_size": 7.5, "mean_absolute_difference_in_changes_between_members_as_percent_of_their_mean_size": 6.9}, "HSE06-D3 against r²SCAN+rVV10": {"on_each_member's_sign": {"agree": 3, "disagree": 0}, "on_each_pair's_order": {"agree": 3, "disagree": 0}, "mean_difference": 0.18, "mean_absolute_difference_as_percent_of_the_mean_size": 10.3, "mean_absolute_difference_in_changes_between_members_as_percent_of_their_mean_size": 11.6}, "ωB97M-V against r²SCAN+rVV10": {"on_each_member's_sign": {"agree": 3, "disagree": 0}, "on_each_pair's_order": {"agree": 3, "disagree": 0}, "mean_difference": 0.287, "mean_absolute_difference_as_percent_of_the_mean_size": 16.4, "mean_absolute_difference_in_changes_between_members_as_percent_of_their_mean_size": 13.8}}}]}